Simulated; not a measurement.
{"material": "amorphous Si₅₇Y₄₃ oxide", "family": "silicate, aluminate and oxynitride glasses", "design": {"Al": 0, "Mg": 0, "Sr": 0, "La": 0, "Y": 43, "Sc": 0, "Ta": 0, "Ti": 0, "nitrogen": 0}, "nominal_atomic_percent": {"Si": 20.47, "Y": 15.44, "O": 64.09}, "method": "One small cell of this glass, which a learned potential quenched from the melt. r²SCAN in the DFT code relaxed the atoms without spin, in a cell whose volume the potential had set, and HSE06 was run on the result. A gap lies between a cell's highest filled and lowest empty levels at Γ, so tail and defect states count. The formation energy is from the elements' crystals and O₂ and N₂ molecules, with no correction. The quench is many orders of magnitude faster than any real melt's, and the glass has no hydrogen or pores, so a deposited film may be denser or lighter. This composition may crystallise or unmix when it is really melted.", "check_against_measurements": "None of these values has been checked against measurements.", "atoms_in_the_cell": {"O": 50, "Si": 16, "Y": 12}, "shows_crystalline_order": false, "formation_energy_ev_per_atom": -3.298, "r2scan_gap_ev": 4.683, "hse06_gap_ev": 5.733, "relaxation": {"converged": true, "steps": 7, "energy_change_ev": -0.116, "largest_force_left_ev_per_angstrom": 0.047}, "structure_from_the_learned_potential": {"cubic_cell_side_angstrom": 10.227, "positions_angstrom": {"O": [[7.912, 8.259, 5.649], [6.315, 2.33, 6.491], [1.952, 6.069, 3.5], [6.693, 9.322, 3.784], [0.92, 8.808, 3.809], [2.764, 0.283, 2.962], [2.433, 0.352, 8.129], [3.76, 5.619, 9.354], [5.75, 5.478, 2.445], [3.302, 1.913, 5.156], [5.331, 7.054, 7.724], [2.647, 4.609, 1.608], [6.754, 3.279, 3.325], [2.953, 0.204, 0.427], [7.628, 4.805, 0.42], [5.647, 4.902, 6.287], [7.819, 7.063, 2.062], [8.573, 6.122, 7.078], [3.458, 8.255, 9.166], [4.211, 3.253, 7.901], [5.469, 7.343, 5.105], [10.178, 4.802, 1.384], [0.949, 0.959, 4.773], [6.73, 3.853, 8.507], [0.839, 5.681, 9.388], [9.347, 3.436, 9.349], [2.897, 9.297, 5.419], [0.009, 8.264, 6.471], [4.955, 2.876, 1.679], [10.026, 8.19, 0.81], [7.628, 9.32, 0.471], [8.138, 1.34, 4.755], [5.135, 9.982, 1.824], [9.696, 0.351, 9.832], [4.024, 4.223, 3.825], [8.594, 1.289, 7.383], [1.574, 3.25, 9.626], [1.361, 2.803, 6.669], [5.749, 7.275, 0.025], [3.317, 8.116, 1.836], [9.053, 5.627, 4.487], [8.681, 3.613, 6.186], [5.919, 9.731, 6.388], [8.187, 8.379, 8.284], [0.662, 5.364, 6.302], [3.313, 6.157, 6.316], [1.536, 3.471, 3.966], [4.926, 0.28, 8.827], [7.277, 2.03, 0.116], [9.013, 0.202, 2.254]], "Si": [[3.548, 9.735, 1.785], [1.992, 9.971, 4.265], [4.919, 6.358, 6.316], [4.573, 7.028, 9.18], [7.963, 2.144, 6.124], [9.305, 5.11, 5.973], [8.801, 7.743, 6.945], [5.683, 3.63, 7.294], [0.346, 4.307, 10.12], [3.455, 9.899, 9.202], [2.529, 4.563, 3.241], [5.331, 3.974, 2.857], [7.713, 3.479, 9.752], [6.389, 8.723, 5.254], [9.229, 9.638, 0.835], [1.778, 2.379, 5.158]], "Y": [[1.514, 6.766, 1.348], [2.195, 4.725, 7.685], [6.795, 1.157, 2.279], [3.755, 3.551, 0.053], [0.471, 1.53, 8.375], [1.603, 7.233, 5.339], [5.793, 7.707, 2.251], [7.223, 0.137, 8.796], [8.056, 7.055, 10.164], [8.135, 5.045, 2.657], [4.17, 0.736, 6.627], [9.165, 9.728, 4.308]]}}, "structure_relaxed_by_dft": {"cubic_cell_side_angstrom": 10.227, "positions_angstrom": {"O": [[7.912, 8.259, 5.645], [6.329, 2.356, 6.454], [1.931, 6.049, 3.487], [6.662, 9.309, 3.792], [0.954, 8.797, 3.789], [2.795, 0.304, 2.95], [2.441, 0.333, 8.107], [3.771, 5.619, 9.34], [5.793, 5.481, 2.564], [3.31, 1.931, 5.146], [5.347, 7.078, 7.743], [2.608, 4.589, 1.596], [6.72, 3.224, 3.339], [2.922, 0.161, 0.415], [7.591, 4.788, 0.444], [5.649, 4.918, 6.309], [7.835, 7.059, 2.032], [8.603, 6.149, 7.105], [3.457, 8.241, 9.174], [4.213, 3.224, 7.864], [5.46, 7.363, 5.14], [10.144, 4.807, 1.358], [0.967, 0.933, 4.767], [6.721, 3.832, 8.512], [0.844, 5.67, 9.373], [9.333, 3.445, 9.343], [2.933, 9.308, 5.389], [0.007, 8.299, 6.42], [4.941, 2.936, 1.654], [10.043, 8.202, 0.821], [7.63, 9.302, 0.455], [8.179, 1.338, 4.778], [5.14, 9.985, 1.797], [9.727, 0.362, 9.874], [3.989, 4.193, 3.805], [8.586, 1.312, 7.4], [1.558, 3.243, 9.597], [1.339, 2.787, 6.661], [5.748, 7.261, 0.044], [3.323, 8.117, 1.846], [9.036, 5.677, 4.504], [8.702, 3.637, 6.179], [5.947, 9.751, 6.413], [8.22, 8.402, 8.286], [0.667, 5.394, 6.293], [3.319, 6.172, 6.342], [1.495, 3.473, 3.979], [4.92, 0.242, 8.824], [7.295, 2.019, 0.131], [8.99, 0.181, 2.265]], "Si": [[3.552, 9.731, 1.773], [2.015, 9.966, 4.235], [4.925, 6.373, 6.345], [4.579, 7.027, 9.19], [7.984, 2.167, 6.13], [9.306, 5.144, 5.974], [8.811, 7.767, 6.938], [5.684, 3.624, 7.289], [0.339, 4.308, 10.106], [3.445, 9.885, 9.193], [2.498, 4.54, 3.228], [5.329, 3.969, 2.878], [7.703, 3.476, 9.767], [6.391, 8.736, 5.279], [9.218, 9.626, 0.841], [1.779, 2.366, 5.149]], "Y": [[1.504, 6.785, 1.349], [2.172, 4.707, 7.666], [6.789, 1.16, 2.286], [3.753, 3.569, 0.045], [0.459, 1.519, 8.396], [1.621, 7.254, 5.324], [5.8, 7.695, 2.26], [7.2, 0.124, 8.787], [8.041, 7.015, 10.133], [8.135, 5.038, 2.663], [4.161, 0.738, 6.62], [9.192, 9.712, 4.32]]}}, "run_times": ["a learned potential's quench at 7 K/ps in LAMMPS, 4 melts to a run, 4 runs (401 atoms): 3,517 to 3,885 s each on 4 vCPUs (AMD EPYC).", "a learned potential's quench of 6 small cells in LAMMPS (78 atoms): 255 s on 4 vCPUs (AMD EPYC).", "r²SCAN relaxation, 6 runs (78 atoms): 23 to 59 s each on 16 vCPUs (AMD EPYC, Intel Xeon).", "r²SCAN single point, 6 runs (78 atoms): 5 to 14 s each on 16 vCPUs (AMD EPYC, Intel Xeon).", "HSE06 single point, 6 runs (78 atoms): 13 to 38 s each on 16 vCPUs (AMD EPYC, Intel Xeon)."]}